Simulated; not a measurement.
{"title": "Diffusion of Mg through orthorhombic MoN, as an interstitial", "series": ["Guests in orthorhombic MoN, between the sites", "Mg in conducting nitrides, between the sites"], "method": "Plane-wave PAW DFT in our DFT code, in a neutral periodic cell of the ideal crystal, of fixed size, at 0 K, with no zero-point energy or spin–orbit coupling. The learned potential PET-OMat-S 1.0 proposed starting structures, and gives none of the values. r²SCAN relaxed them with quicker settings: a 2×2×2 k-mesh, a smearing of 0.2 eV, coarser grids, larger cores for a host's late metals, and plane waves that fade out around 390 eV. r²SCAN's energies are single points at those structures, on a 7×7×6 mesh (interpolated from a coarser one) with that cutoff at 510 eV and a search for lower electronic and magnetic states, and are extrapolated from a smearing of 0.1 eV to none. PBEsol, RPBE and optB86b-vdW gave single points on the coarse mesh, with spin only where r²SCAN has moments and with those structures stretched to each one's own lattice, and take r²SCAN's correction for the mesh.", "search": "The potential found 19 forms and tried 94 paths between them. r²SCAN then made 27 relaxations, screened the saddles that could matter by single points, and made 13 climbing-image elastic bands, from bent starts. No saddle's vibrations were calculated. The search lets the guest push out a host atom that stays near, but adds no other defect to the ideal crystal. This is diffusion through the perfect lattice, while in a real film grain boundaries are often much faster.", "definitions": "The migration barrier is the highest saddle of the lowest path found on which the guest can travel without end, over the defect's lowest form. The highest saddle over the guest's own element is the solution energy plus the barrier. The guest comes from hexagonal close-packed Mg. A relaxation volume is by how much the defect would swell the crystal at a fixed shape (which the bulk modulus also assumes), and directions are on the conventional cell's three axes.", "known_errors": "Interstitials' barriers in compounds haven't been checked against measurements. In tests, a final mesh 1.6 times as dense moved 9 barriers by 0.01 eV on average (0.4% of their size, and 0.03 eV at most), and 21 vacancies' formation energies by 0.03 eV on average (1.4% of their size, and 0.13 eV at most). Cells of twice the size moved 14 barriers by 0.09 eV on average (3.0% of their size, and 0.39 eV at most), and 12 vacancies' formation energies by 0.07 eV on average (2.3% of their size, and 0.29 eV at most). VASP in our DFT code's place moved 7 barriers by 0.01 eV on average (0.3% of their size, and 0.02 eV at most), and 4 vacancies' formation energies by 0.01 eV on average (0.3% of their size, and 0.02 eV at most). The search can miss a lower path or form. Of 53 routes that a test searched again, twice as hard and with other potentials, 4 ended with a saddle or a resting form over 0.1 eV lower, and 2 with one that much higher, by up to 23% of the barrier. ", "doubts": ["Some of these results are doubtful; see the notes after them."], "host": {"name": "orthorhombic MoN", "structure": "MnP type, a distortion of the NiAs stacking, as a model of the hexagonal δ phase, which is unstable at 0 K in r²SCAN", "space_group": "Pnma (62)", "r²SCAN lattice constants, Å": [5.619, 2.854, 5.016], "r²SCAN bulk modulus, GPa": 355, "supercell": "96 sites, at least 10.24 Å from their images", "formation energy, eV per atom": {"r²SCAN": -0.51, "PBEsol": -0.61, "RPBE": -0.22, "optB86b-vdW": -0.59}, "r²SCAN mean Bader charges, e": {"Mo": 1.48, "N": -1.48}, "r²SCAN chemical potentials, in eV from the pure elements'": {"Mo-rich": {"Mo": 0.0, "N": -1.03}, "N-rich": {"Mo": -1.03, "N": 0.0}}}, "values": {"migration barrier, eV": {"r²SCAN": 1.74, "PBEsol": 2.42, "RPBE": 2.08, "optB86b-vdW": 2.18}, "solution energy, eV": {"r²SCAN": 7.21, "PBEsol": 7.28, "RPBE": 6.68, "optB86b-vdW": 7.0}, "highest saddle over the guest's own element, eV": {"r²SCAN": 8.95, "PBEsol": 9.7, "RPBE": 8.77, "optB86b-vdW": 9.19}, "directions": "That barrier is for travel along [0 1 0] or any equivalent.", "migration barrier in all three dimensions, eV": {"r²SCAN": 2.5, "PBEsol": 2.97, "RPBE": 2.58, "optB86b-vdW": 2.74}, "agreement": "r²SCAN, PBEsol, RPBE and optB86b-vdW put the migration barrier from 1.74 to 2.42 eV, a spread of 39% of r²SCAN's value."}, "rates": {"about": "Each is log₁₀ of a rate in s⁻¹, as ν exp(−E/kT) with that functional's energy. ν is 4.3 THz, the frequency in a sine-shaped well of the limiting hop's r²SCAN height, length and mass. That leaves out the entropy and the number of equivalent hops, which can add two or more decades, and an error of 0.1 eV is 0.75 decades at 400 °C.", "one interstitial's passages over the highest saddle": {"100 °C": {"r²SCAN": -10.8, "PBEsol": -20.1, "RPBE": -15.5, "optB86b-vdW": -16.8}, "400 °C": {"r²SCAN": -0.4, "PBEsol": -5.5, "RPBE": -3.0, "optB86b-vdW": -3.7}, "800 °C": {"r²SCAN": 4.5, "PBEsol": 1.3, "RPBE": 2.9, "optB86b-vdW": 2.4}}}, "the lowest form, in r²SCAN": {"form": "The guest lies off the sites, 1.66 Å from the nearest.", "guest's nearest atoms' distances, Å": {"N": [1.87, 1.88, 1.88, 2.13], "Mo": [2.29, 2.31, 2.32]}, "guest's Bader charge, e": 1.61, "guest's Bader volume, Å³": 3.5, "guest's moment, μB": 0.0, "relaxation volume, Å³": 15.5, "atoms around the guest (x y z from it, Å)": "N -0.44 1.54 -0.96; N -0.37 -1.61 -0.89; N -0.58 -0.03 1.79; N 2.13 -0.03 -0.01; Mo 1.05 1.70 1.11; Mo 1.03 -1.75 1.09; Mo 1.03 -0.09 -2.08; Mo -1.91 -0.08 -1.62; Mo -1.91 1.53 0.72; Mo -1.90 -1.60 0.73; N -3.31 -0.03 -0.03; N -0.55 2.83 1.74; Mo 0.98 0.01 3.24; N -0.55 -2.94 1.73; N -0.52 -0.07 -3.44"}, "the highest saddle, in r²SCAN": {"on a hop in which": "an atom of Mo moves 1.94 Å and the guest moves 1.86 Å", "guest's nearest atoms' distances, Å": {"N": [1.89, 1.91, 2.08], "Mo": [2.25, 2.36]}, "guest's Bader charge, e": 1.64, "guest's Bader volume, Å³": 4.0, "guest's moment, μB": 0.0, "relaxation volume, Å³": 21.4, "atoms around the guest (x y z from it, Å)": "N -1.23 -0.76 1.21; N 1.73 0.80 0.14; N -1.13 0.73 -1.59; Mo 0.05 -1.35 -1.80; Mo 0.37 0.84 2.17; N -0.95 2.09 0.92; Mo 0.33 2.31 -0.89; N 1.44 -2.09 0.07; Mo -2.59 -0.65 -0.50; Mo 0.28 -2.21 1.94; N -1.65 -2.25 -1.43; Mo -2.53 0.81 1.71; Mo 3.02 -0.78 -0.58; N 1.94 -0.68 -2.42; N 1.75 -0.73 2.65; Mo -2.51 2.04 -0.58; Mo 0.37 0.86 -3.18"}, "path": {"about": "Energies here are r²SCAN's with the quicker settings, over form A, which is the lowest with the final ones. These hops can be repeated without end, and each round advances the guest by 2.85 Å along [0 1 0] on average.", "forms": {"A": {"energy, eV": 0.0, "form": "The guest lies off the sites, 1.66 Å from the nearest."}, "B": {"energy, eV": -0.01, "form": "The guest is on a site of Mo, 0.5 Å from its centre. An atom of Mo (2.4 Å from the guest) lies off the sites, 1.92 Å from an atom of N."}}, "hops": [{"from": "B", "to": "A", "in which": "an atom of Mo moves 1.94 Å and the guest moves 1.86 Å", "top, eV": 1.7}, {"from": "A", "to": "B", "in which": "an atom of Mo moves 1.94 Å and the guest moves 1.86 Å", "top, eV": 1.7}]}, "notes_on_the_results": {"doubts": ["With the quicker settings the perfect supercell distorts by itself, and gains 0.07 eV. Its defects may distort it differently, so their energies are uncertain by about that much."]}, "run_times": ["r²SCAN relaxation of the perfect supercell, in our DFT code (96 atoms): 48 s on 16 vCPUs (AMD EPYC).", "r²SCAN single points at the full cutoff, on the fine mesh with a search for lower electronic states, and on the coarse mesh, in our DFT code (96 atoms): 607 s on 16 vCPUs (AMD EPYC).", "single points in PBEsol, RPBE, optB86b-vdW, in our DFT code (96 atoms): 63 s on 8 vCPUs (AMD EPYC).", "relaxations of a reference crystal or molecule in each functional, in our DFT code, 8 runs (1 to 8 atoms): 6 to 66 s each on 8 vCPUs (AMD EPYC).", "a search for forms and paths with the learned potential PET-OMat-S 1.0, which only proposes structures (97 atoms): 1,019 s on 8 vCPUs (Intel Xeon).", "a stretch of the search for the lowest path, which is many r²SCAN relaxations and elastic bands, in our DFT code (97 atoms): 531 s on one H100.", "r²SCAN single points at the full cutoff, on the fine mesh with a search for lower electronic states, and on the coarse mesh, in our DFT code, 7 runs (97 atoms): 29 to 41 s each on one H100.", "single points in PBEsol, RPBE, optB86b-vdW, in our DFT code (97 atoms): 44 s on one H100."]}